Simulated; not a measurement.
{"material": "Pm-3m KNiF₃(110) on F-43m GaN(110)", "family": "junctions of semiconductors and insulators", "design": {"substrate": "GaN F-43m", "film": "KNiF3", "fit": 1}, "method": "One abrupt interface between two stoichiometric slabs in vacuum, at 0 K, with the film strained to the substrate. Indices are on the axes of each space group's standard setting. Each crystal was relaxed beforehand in r²SCAN+rVV10 in VASP. The learned potential PET-MAD ranked its faces and endings, and with D3 chose the arrangement, and but for magnetic metals and some other magnets set the film's thinning and inner displacements and each slab's far face, which DFT holds as they are. r²SCAN+rVV10 in our DFT code (PAW, 480 eV, dipole correction) relaxed up to 6 Å on each side of the interface, and the same atoms of each slab alone, for up to three pairs of endings. The values are those of the pair with the highest work of separation less the cost of its two cuts, which is the potential's less what the bare slabs gain in DFT. Band edges are those of the unstrained bulk crystals in HSE06, plus any spin–orbit shift from r²SCAN in VASP, lined up by the atoms' potentials in each slab's middle, and followed to the interface along any field there.", "check_against_measurements": {"summary": "The valence offsets were compared with published measurements on 103 pairs, whatever face was measured, and the conduction offsets on 40, many of them derived from measured gaps. They were 0.91 and 0.93 eV off (root mean square). Half of the valence offsets were within 0.38 eV, but 19 missed by over 1 eV, and the worst by 3.9 eV. Sorted afterwards, those with a face that is said to be made neutral by a partly filled plane, or with a warning of a field, did no better than predicting no change, and those with a gap of over 6 eV were about 1.2 eV off. The work and the dipole are unchecked. About a fifth of the library was added after this comparison: most of its magnets, ordered alloys and semimetals, every crystal of over 24 atoms, and those with Pr, Nd or a noble gas.", "properties": {"valence offset": {"bar": "missed, with a mean error in a change of 0.92 eV, against a bar of 0.35 and 1.76 for predicting no change", "least_change_taken_as_resolved": "0.95 eV"}, "conduction offset": {"bar": "missed, with a mean error in a change of 0.70 eV, against a bar of 0.35 and 1.42 for predicting no change", "least_change_taken_as_resolved": "0.95 eV"}}}, "known_limit": "Our DFT code often warns that a k-mesh, which is shifted off Γ, lacks the crystal's symmetry. For 107 bulk crystals with that warning, the HSE06 gaps were within 0.1 eV of VASP's. Its effect on the slabs is untested.", "warnings": ["HSE06 can miss a magnet's gap by over 1 eV. It makes those of iron(III)'s and chromium(III)'s oxides too wide, and those of manganese(II)'s compounds too narrow.", "Nothing tests how far the two crystals would react in time, or whether this interface could be grown. Other faces, endings or oxygen contents can give very different values."], "caution": "Some of these results are doubtful; see the notes after them.", "substrate": {"formula": "GaN", "space_group": "F-43m", "lattice_lengths_A": [4.497, 4.497, 4.497], "face": "(110)", "cells_in_the_ending": 1, "outer_planes_before_relaxing": "GaN, GaN at 1.6 Å", "on_the_relaxed_bare_face": "each element's outermost atom lies at a depth of 0.0 Å for N and 0.2 Å for Ga", "hse06_gap_eV": 3.0, "r2scan_rvv10_gap_without_spin_orbit_coupling_eV": 2.14, "spin_orbit_coupling_included": true, "bare_ionisation_energy_eV": 6.66, "bare_electron_affinity_eV": 3.66}, "film": {"formula": "KNiF3", "space_group": "Pm-3m", "lattice_lengths_A": [3.974, 3.974, 3.974], "face": "(110)", "cells_in_the_ending": 1, "outer_planes_before_relaxing": "F₂, K₂Ni₂F₂ at 1.4 Å, F₄ at 2.8 Å (the cut goes through a plane of F₄, and leaves it partly filled, with F₂)", "on_the_relaxed_bare_face": "each element's outermost atom lies at a depth of 0.0 Å for F, 1.1 Å for K and 1.2 Å for Ni", "space_group_note": "The group is that without the spins. The cell was relaxed in a magnetic order of lower symmetry.", "note": "The lattice lengths are the unstrained crystal's, and the bare levels the strained film's.", "hse06_gap_eV": 6.24, "r2scan_rvv10_gap_without_spin_orbit_coupling_eV": 3.26, "spin_orbit_coupling_included": false, "bare_ionisation_energy_eV": 8.89, "bare_electron_affinity_eV": 2.65}, "fit": "1 cell of KNiF₃(110) on 3 of GaN(110), with [1-10] along [1-1-2], in 42.9 Å² and 142 atoms; the film is strained by −2.0% and −2.0% in the plane and +1.5% along its normal", "values": {"valence_offset_eV": -2.3, "conduction_offset_eV": 0.94, "work_of_separation_J_per_m2": 1.62, "shortest_distance_across_A": 1.89, "interface_dipole_eV": -0.07, "alignment": "straddling (type I), with the lower conduction edge in GaN and the higher valence edge in GaN"}, "standard_errors": {}, "definitions": {"valence_offset_eV": "The film's valence edge less the substrate's.", "conduction_offset_eV": "The film's conduction edge less the substrate's.", "work_of_separation_J_per_m2": "The energy to part the interface into two relaxed slabs, with the film still strained.", "shortest_distance_across_A": "The shortest distance between an atom of the substrate and one of the film.", "interface_dipole_eV": "How far joining raises the film's levels against the substrate's, from where a common vacuum level puts them."}, "search": ["the learned potential PET-MAD, with D3's dispersion, relaxed 32 placings, and has a work of separation of 1.39 J/m² for this one", "GaN ends, before relaxing and in one cell of its face, in GaN, GaN at 1.6 Å", "KNiF₃ ends, before relaxing and in one cell of its face, in F₂, K₂Ni₂F₂ at 1.4 Å, F₄ at 2.8 Å (the cut goes through a plane of F₄, and leaves it partly filled, with F₂)", "the potential has no spin, and was given Mg in place of Ni"], "other_endings": [], "bonding": "shortest distance across 1.89 Å (F–Ga, the film's atom first); contacts within 1.17 times their covalent radii and 0.7 Å of both atoms' shortest: F–Ga 4.7 per nm² at 1.89–1.92 Å, Ni–N 2.3 per nm² at 2.14 Å, K–N 2.3 per nm² at 2.63 Å", "magnetism": ["bulk KNiF₃ is antiferromagnetic, with 1.7 µB on Ni, which came lowest from 4 collinear starts in VASP's r²SCAN before it was relaxed, by 38 meV for each magnetic atom; longer and non-collinear orders weren't tried, and the real crystal's may differ", "in our DFT code's spheres, which differ from VASP's, its magnetic atoms nearest the interface have 1.6 µB on Ni, against 1.6 µB on Ni at the bare face; inside the slab they have 1.7 µB on Ni", "KNiF₃'s cells are counted as magnetic ones, and its slab's moments needn't cancel", "with spins started as in the bulk, the joined cell has 0.0 µB, and its parts 0.0"], "moments_of_the_structures_atoms_bohr_magnetons": [-0.0, 0.0, 0.0, 0.0, -0.0, 0.0, -0.0, -0.0, -0.0, 0.0, 0.0, -0.0, 0.0, -0.0, -0.0, -0.0, 0.0, 0.0, -0.0, -0.0, -0.0, -0.0, -0.0, 0.0, 0.0, 0.0, 0.0, 0.0, 0.0, -0.0, 0.0, 0.0, 0.0, -0.0, -0.0, 0.0, 0.0, 0.0, 0.0, 0.0, 0.0, -0.0, 0.0, 0.01, 0.0, -0.0, -0.0, 0.05, 0.0, -0.0, -0.0, -0.0, -0.0, -0.0, -0.0, -0.0, -0.0, 0.0, 0.0, -0.0, -0.0, -0.0, 0.0, -0.0, -0.0, -0.0, 0.0, -0.0, -0.0, 0.0, -0.0, -0.06, 0.05, -0.05, 0.0, 1.62, 0.0, -0.0, -1.62, -0.0, 0.01, -0.02, -0.01, 0.02, 0.0, 1.66, -0.0, -0.0, -1.66, 0.0, 0.0, 0.0, -0.0, -0.0, -0.0, 1.66, -0.0, 0.0, -1.66, 0.0, 0.0, -0.0, -0.0, 0.0, 0.0, 1.66, -0.0, 0.0, -1.66, 0.0, -0.0, 0.0, -0.0, -0.0, 0.0, 1.66, 0.0, 0.0, -1.66, 0.0, -0.0, 0.0, -0.0, -0.0, -0.0, 1.66, -0.0, -0.0, -1.66, -0.0, -0.0, -0.01, 0.02, 0.01, -0.0, 1.64, 0.0, -0.0, -1.64, 0.0, -0.04, 0.04], "structure": {"cell_A": [[3.18, 4.497, 0.0], [-6.359, 4.497, 0.0], [0.0, 0.0, 51.2]], "symbols": "Ga N Ga N Ga N Ga N Ga N Ga N Ga N Ga N Ga N Ga N Ga N Ga N Ga N Ga N Ga N Ga N Ga N Ga N Ga N Ga N Ga N Ga N Ga N Ga N Ga N Ga N Ga N Ga N Ga N Ga N Ga N Ga N Ga N Ga N Ga N Ga N F F K Ni F K Ni F F F F F K Ni F K Ni F F F F F K Ni F K Ni F F F F F K Ni F K Ni F F F F F K Ni F K Ni F F F F F K Ni F K Ni F F F F F K Ni F K Ni F F F", "substrate_atoms": 72, "positions_from_the_learned_potential_A": [[-1.59, 6.96, 6.76], [-3.18, 3.36, 6.53], [-3.18, 4.51, 8.09], [-1.59, 5.61, 8.13], [-1.59, 6.75, 9.74], [-3.18, 7.88, 9.71], [-3.18, 4.5, 11.31], [-1.59, 5.62, 11.31], [-1.59, 6.74, 12.89], [-3.18, 7.87, 12.89], [-0.0, 4.5, 14.48], [-1.59, 5.62, 14.48], [-1.59, 6.74, 16.07], [-3.18, 3.37, 16.07], [-3.18, 4.5, 17.66], [-1.59, 5.62, 17.66], [-1.59, 6.75, 19.24], [-3.18, 7.87, 19.24], [-3.17, 4.5, 20.81], [-1.59, 5.62, 20.8], [-1.61, 6.77, 22.41], [-3.2, 7.89, 22.4], [-3.17, 4.65, 23.78], [-1.6, 5.61, 23.89], [1.59, 2.47, 6.76], [-3.18, 7.86, 6.53], [0.0, 0.02, 8.09], [-4.77, 5.61, 8.13], [1.59, 2.26, 9.74], [0.0, 3.38, 9.71], [0.0, 0.0, 11.31], [-4.77, 5.62, 11.31], [1.59, 2.25, 12.89], [0.0, 3.37, 12.89], [-3.18, 4.5, 14.48], [-4.77, 5.62, 14.48], [1.59, 2.25, 16.07], [-3.18, 7.87, 16.07], [0.0, 0.0, 17.66], [-4.77, 5.62, 17.66], [-4.77, 6.74, 19.27], [-0.0, 3.36, 19.24], [-0.01, 0.01, 20.82], [-4.76, 5.62, 20.86], [-4.76, 6.74, 22.51], [0.01, 3.33, 22.4], [0.0, 0.13, 23.87], [-4.75, 5.6, 24.12], [-1.59, 2.47, 6.76], [0.0, 3.36, 6.53], [0.0, 4.51, 8.09], [1.59, 5.61, 8.13], [-1.59, 2.26, 9.74], [-3.18, 3.38, 9.71], [-0.0, 4.5, 11.31], [-1.59, 1.12, 11.31], [-1.59, 2.25, 12.89], [-3.18, 3.37, 12.89], [-3.18, 8.99, 14.48], [1.59, 5.62, 14.48], [-1.59, 2.25, 16.07], [-0.0, 3.37, 16.07], [-0.0, 4.5, 17.66], [-1.59, 1.12, 17.66], [-1.59, 2.24, 19.26], [-3.18, 3.37, 19.24], [-0.01, 4.49, 20.82], [1.58, 5.62, 20.86], [-1.59, 2.24, 22.5], [-3.18, 3.34, 22.4], [-0.03, 4.64, 23.8], [1.56, 5.61, 24.15], [-3.96, 5.72, 44.67], [-0.78, 3.48, 44.67], [1.52, 3.36, 43.64], [-4.74, 4.62, 43.38], [-3.32, 3.26, 43.51], [-1.66, 5.61, 43.64], [-1.56, 2.37, 43.38], [-0.14, 1.01, 43.51], [0.73, 5.61, 42.15], [-0.85, 3.38, 41.92], [-2.45, 7.86, 42.15], [-4.03, 5.62, 41.92], [-3.2, 3.43, 40.59], [-0.01, 4.57, 40.62], [1.59, 3.46, 40.61], [-0.02, 1.18, 40.59], [-3.19, 6.82, 40.63], [-1.59, 5.7, 40.61], [-3.98, 5.7, 39.2], [-2.39, 7.94, 39.2], [-0.8, 3.45, 39.2], [0.79, 5.7, 39.2], [1.59, 3.45, 37.77], [-4.77, 4.57, 37.77], [-3.18, 3.45, 37.77], [-1.59, 5.7, 37.77], [-1.59, 2.32, 37.77], [-0.0, 1.2, 37.77], [0.79, 5.7, 36.35], [-0.8, 3.45, 36.35], [-2.39, 7.94, 36.35], [-3.98, 5.7, 36.35], [-3.18, 3.45, 34.92], [-0.0, 4.57, 34.92], [1.59, 3.45, 34.92], [-0.0, 1.2, 34.92], [-3.18, 6.82, 34.92], [-1.59, 5.7, 34.92], [-3.98, 5.7, 33.5], [-2.39, 7.94, 33.5], [-0.8, 3.45, 33.5], [0.79, 5.7, 33.5], [1.59, 3.45, 32.07], [-4.77, 4.57, 32.07], [-3.18, 3.45, 32.07], [-1.59, 5.7, 32.07], [-1.59, 2.32, 32.07], [-0.0, 1.2, 32.07], [0.81, 5.7, 30.6], [-0.78, 3.45, 30.66], [-2.41, 7.94, 30.68], [-4.0, 5.69, 30.62], [-3.16, 3.44, 29.29], [-0.03, 4.57, 29.2], [1.59, 3.45, 29.2], [-0.02, 1.21, 29.27], [-3.16, 6.82, 29.26], [-1.59, 5.7, 29.29], [-3.88, 5.68, 27.74], [-2.25, 7.95, 27.9], [-0.95, 3.43, 27.86], [0.68, 5.7, 27.63], [1.58, 3.38, 26.64], [-4.82, 4.6, 26.38], [-3.17, 3.56, 25.89], [-1.61, 5.77, 26.51], [-1.55, 2.25, 26.17], [-0.01, 1.19, 26.65], [-0.44, 3.57, 25.32], [-2.74, 7.9, 25.3]], "relaxed_positions_A": [[-1.59, 6.96, 6.76], [-3.18, 3.36, 6.53], [-3.18, 4.51, 8.09], [-1.59, 5.61, 8.13], [-1.59, 6.75, 9.74], [-3.18, 7.88, 9.71], [-3.18, 4.5, 11.31], [-1.59, 5.62, 11.31], [-1.59, 6.74, 12.89], [-3.18, 7.87, 12.89], [0.0, 4.5, 14.48], [-1.59, 5.62, 14.48], [-1.59, 6.74, 16.07], [-3.18, 3.37, 16.07], [-3.18, 4.5, 17.66], [-1.59, 5.62, 17.66], [-1.59, 6.74, 19.24], [-3.18, 7.87, 19.25], [-3.17, 4.49, 20.82], [-1.59, 5.62, 20.81], [-1.62, 6.76, 22.42], [-3.21, 7.89, 22.41], [-3.15, 4.61, 23.83], [-1.61, 5.61, 23.9], [1.59, 2.47, 6.76], [-3.18, 7.86, 6.53], [0.0, 0.02, 8.09], [-4.77, 5.61, 8.13], [1.59, 2.26, 9.74], [0.0, 3.38, 9.71], [0.0, 0.0, 11.31], [-4.77, 5.62, 11.31], [1.59, 2.25, 12.89], [0.0, 3.37, 12.89], [-3.18, 4.5, 14.48], [-4.77, 5.62, 14.48], [1.59, 2.25, 16.07], [-3.18, 7.87, 16.07], [0.0, 0.0, 17.66], [-4.77, 5.62, 17.66], [-4.77, 6.74, 19.27], [0.0, 3.36, 19.25], [-0.01, 0.01, 20.82], [-4.76, 5.62, 20.88], [-4.76, 6.74, 22.53], [0.02, 3.34, 22.41], [-0.01, 0.12, 23.87], [-4.75, 5.57, 24.15], [-1.59, 2.47, 6.76], [0.0, 3.36, 6.53], [0.0, 4.51, 8.09], [1.59, 5.61, 8.13], [-1.59, 2.26, 9.74], [-3.18, 3.38, 9.71], [0.0, 4.5, 11.31], [-1.59, 1.12, 11.31], [-1.59, 2.25, 12.89], [-3.18, 3.37, 12.89], [-3.18, 8.99, 14.48], [1.59, 5.62, 14.48], [-1.59, 2.25, 16.07], [0.0, 3.37, 16.07], [0.0, 4.5, 17.66], [-1.59, 1.12, 17.66], [-1.59, 2.24, 19.26], [-3.18, 3.37, 19.24], [-0.01, 4.49, 20.82], [1.58, 5.62, 20.87], [-1.59, 2.25, 22.5], [-3.18, 3.34, 22.41], [-0.04, 4.65, 23.81], [1.56, 5.63, 24.17], [-3.96, 5.73, 44.68], [-0.78, 3.48, 44.68], [1.52, 3.37, 43.64], [-4.74, 4.63, 43.39], [-3.31, 3.27, 43.52], [-1.66, 5.62, 43.64], [-1.56, 2.38, 43.38], [-0.14, 1.02, 43.52], [0.73, 5.62, 42.16], [-0.85, 3.39, 41.92], [-2.45, 7.87, 42.16], [-4.03, 5.63, 41.92], [-3.2, 3.44, 40.59], [-0.0, 4.58, 40.63], [1.59, 3.47, 40.62], [-0.02, 1.19, 40.59], [-3.18, 6.83, 40.63], [-1.59, 5.71, 40.62], [-3.98, 5.7, 39.2], [-2.39, 7.95, 39.2], [-0.8, 3.46, 39.2], [0.79, 5.7, 39.2], [1.59, 3.46, 37.78], [-4.77, 4.58, 37.78], [-3.18, 3.46, 37.78], [-1.59, 5.7, 37.78], [-1.59, 2.33, 37.78], [-0.0, 1.21, 37.78], [0.79, 5.7, 36.35], [-0.8, 3.46, 36.35], [-2.39, 7.95, 36.35], [-3.98, 5.7, 36.35], [-3.18, 3.46, 34.93], [-0.0, 4.58, 34.93], [1.59, 3.46, 34.93], [-0.0, 1.21, 34.93], [-3.18, 6.83, 34.93], [-1.59, 5.7, 34.93], [-3.98, 5.7, 33.5], [-2.39, 7.95, 33.5], [-0.8, 3.46, 33.5], [0.79, 5.7, 33.5], [1.59, 3.46, 32.08], [-4.77, 4.58, 32.08], [-3.18, 3.46, 32.08], [-1.59, 5.7, 32.08], [-1.59, 2.33, 32.08], [-0.0, 1.21, 32.08], [0.81, 5.71, 30.61], [-0.77, 3.47, 30.67], [-2.41, 7.94, 30.68], [-4.0, 5.7, 30.62], [-3.16, 3.45, 29.26], [-0.03, 4.57, 29.17], [1.59, 3.46, 29.23], [-0.02, 1.22, 29.26], [-3.16, 6.84, 29.22], [-1.59, 5.71, 29.3], [-3.87, 5.69, 27.71], [-2.21, 7.99, 27.88], [-0.97, 3.43, 27.85], [0.67, 5.7, 27.61], [1.57, 3.38, 26.69], [-4.82, 4.67, 26.25], [-3.15, 3.57, 25.7], [-1.6, 5.79, 26.53], [-1.57, 2.19, 26.03], [-0.04, 1.18, 26.68], [-0.38, 3.55, 25.3], [-2.79, 7.88, 25.29]], "largest_force_eV_per_A": 0.057}, "notes_on_the_results": {"warnings": ["KNiF₃'s bare levels, and so the dipole, are those of its partly filled plane, and may be far from a real surface's. So may the line-up, where the crystals hardly bond.", "The joined cell has rearranged, moving an atom of F in KNiF₃ by 2.5 Å, and another search could end elsewhere.", "Alone, the slab of KNiF₃ has rearranged, moving an atom of F by 2.6 Å, much as in the joined cell. Its bare levels are that slab's, and the work is measured against it."]}, "run_times": ["structure search with the learned potential PET-MAD and D3 (142 atoms): 572 s on 16 vCPUs (AMD EPYC).", "r²SCAN+rVV10 potentials and edges of a bulk crystal in our DFT code, 2 runs (2 to 10 atoms): 6 to 12 s each on 16 vCPUs (AMD EPYC, Intel Xeon).", "HSE06 band edges of a bulk crystal in our DFT code, 2 runs (2 to 10 atoms): 4 to 20 s each on 16 vCPUs (AMD EPYC).", "r²SCAN+rVV10 relaxation of a slab in our DFT code, 3 runs (70 to 142 atoms): 68 to 1,008 s each on 16 vCPUs (AMD EPYC, Intel Xeon).", "r²SCAN+rVV10 single point of a slab in our DFT code, 3 runs (70 to 142 atoms): 49 to 323 s each on 16 vCPUs (AMD EPYC, Intel Xeon)."]}